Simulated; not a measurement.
{"reaction": "RhCl3 + H2O2 → Rh(OOH)Cl2 + HCl", "what": "Protolysis in the gas: the OOH of H2O2 takes the place of Cl on Rh, and that leaves with its H.", "about": "One reaction of two uncharged molecules in the gas. The first is a precursor for atomic layer or chemical vapour deposition, a fragment of one or the product of its earlier exchanges, and the other a co-reactant, etchant, by-product or radical that it may meet. Such reactions run where doses overlap, and are only analogues of those on a surface. The reaction was listed by rule, so the same pair may react faster in another way, and its molecules may never have been made. Each is taken as a monomer, though some, such as BH3 and many of Al's, dimerise. Formulas show which atoms are joined, and no multiple bonds.", "method": {"program": "PySCF 2.15.1, in Gaussian basis sets with density fitting. Elements beyond Kr have scalar-relativistic core potentials, and lighter ones no relativity.", "search": "The learned potential OrbMol-v2 searched each molecule's shapes, conformers and spins. It sought the path from random guesses with the bonds half made, and by drawing the free molecules together, and followed each saddle down on both sides. Isomers of one complex are taken to interconvert freely.", "structures": "The lowest few forms of each molecule and the lowest path's saddles were relaxed in ωB97X-D3(BJ), in def2-TZVP with def2-SVP on C and H. So were that path's intermediates, and the reactants' complex and the deepest one where the potential binds them by over 34 kJ/mol, in one whole spin. That functional also gave the harmonic vibrations (by finite differences), the dipoles, the Mayer bond orders and the Hirshfeld charges, whose free atoms are spherical, spin-restricted Hartree–Fock ones.", "energies": "Single points on those structures in def2-TZVPD, with no counterpoise correction. ωB97M-V is the main method, and each molecule has the spin that is lowest in it. Open shells are unrestricted, and so is a singlet saddle, pair's complex or molecule with a partly filled d shell, where ωB97X-D3(BJ) finds that lower. Those states were tested for stability only in that functional, from which the others start. The d⁰ molecules of Cr, Ru and Os were tested too, unless a doubt says otherwise, but are taken as open shells only where all four functionals prefer that by 8 kJ/mol or more, since exact exchange favours it. Other singlet molecules are restricted and untested. r²SCAN has no exact exchange, and usually puts barriers too low. Spin–orbit coupling is left out, but for the levels of free O, OH and halogen atoms, which are from separate first-order PBE0 runs in our DFT code.", "CCSD(T)": "On restricted Hartree–Fock orbitals with a frozen core, in def2-TZVPP, plus MP2's change on going to def2-QZVPP. It isn't extrapolated to a complete basis. Transition metals' outer s and p shells, and the d shells of Ga to Br and In to I, are correlated in these valence bases with no counterpoise correction, which overbinds their saddles and complexes (by up to 26 kJ/mol, or 39%, in a few tests in MP2).", "thermal_terms": "Ideal gases at 1 bar, of rigid rotors with unscaled harmonic vibrations, each in one conformer. The entropy of modes under about 100 cm⁻¹ is damped by Grimme's formula. All the methods share these terms.", "rates": "Transition-state theory from the free reactants over each saddle, with Eckart's tunnelling. That is in series with their meeting, as hard spheres 5 Å across, and with the products' parting, by detailed balance with such a meeting (or for a single product, with its falling apart at kT/h). They're forward rates, in the limit of high pressure, with any complex in a steady state. An error of 10 kJ/mol changes one eightfold at 300 °C. The shared entropies' error can be tenfold too, and isn't in the spread."}, "known_errors": ["Against measurements on small molecules, ωB97M-V missed three of our five marks. Its reaction enthalpies are off by 7 kJ/mol on average (8%) in 27 cases with no transition metal, which passed, and by 20 (24%) in 14 with one, which missed. Its 16 rates of abstraction are off threefold on average, which passed. Its 12 other rates are off twentyfold, and their changes between like cases by 106%, which missed. The worst are its only two of transition metals: Ti(NMe2)4 with NH3 is ten million times too slow, for no known reason, and Fe(CO)4 with H2, which changes spin, 20,000 times too fast. Its 20 activation energies are off by 7 kJ/mol (42%), which missed. In that order CCSD(T), which lacks that Ti case, is off by 6%, 16%, elevenfold, eightfold and 21%. Four more cases have no calculated rate. Nearly all the rates are of silanes and germanes, and none is of Mo, W, Ru, Rh or Ir, nor of an exchange between centres, a silylation, an addition to an oxo or a transfer of O.", "In 47 random cases with a rate, most of them small, a separate search from other random starts gave one over ten times higher in 1 (2%), by 300,000 times, and over ten times lower in 2.", "DFT refines only the potential's lowest saddle for a stage, unless that fails. "], "molecules": {"RhCl3": {"spin": "singlet", "other_spins_over_it_kJ_mol": {"triplet": {"ωB97M-V": 8.6, "PW6B95-D3(BJ)": -3.1, "PBE0-D3(BJ)": -10.5, "r²SCAN-D4": -22.6}, "quintet": {"ωB97M-V": 30.4, "PW6B95-D3(BJ)": 22.2, "PBE0-D3(BJ)": 11.1, "r²SCAN-D4": -10.9}}, "reacting_bonds": ["Rh–Cl 2.16 Å, order 1.09"], "charges_e": ["Rh +0.47"], "dipole_D": 2.44, "symmetry_number": 3}, "H2O2": {"spin": "singlet", "reacting_bonds": ["H–O 0.97 Å, order 0.98"], "dipole_D": 1.85, "symmetry_number": 2}, "Rh(OOH)Cl2": {"spin": "singlet", "other_spins_over_it_kJ_mol": {"triplet": {"ωB97M-V": 19.8, "PW6B95-D3(BJ)": 9.4, "PBE0-D3(BJ)": 0.8, "r²SCAN-D4": -12.4}}, "reacting_bonds": ["Rh–O 1.88 Å, order 0.83; summed over that group's 2 donor atoms, 1.22"], "charges_e": ["Rh +0.47"], "dipole_D": 3.31, "symmetry_number": 1}, "HCl": {"spin": "singlet", "reacting_bonds": ["H–Cl 1.28 Å, order 0.99"], "dipole_D": 1.26, "symmetry_number": 1}}, "reaction_enthalpy_at_298_K_kJ_mol": {"ωB97M-V": -9.5, "PW6B95-D3(BJ)": -5.7, "PBE0-D3(BJ)": -3.6, "r²SCAN-D4": -18.7, "CCSD(T)": -15.3, "range": "15.1 kJ/mol, 143% of their mean size", "signs": "agree"}, "of_which_zero_point_kJ_mol": -6.9, "reaction_entropy_at_298_K_J_mol_K": -21.0, "ωB97M-V_reaction_free_energy_at_1_bar_kJ_mol": {"100 °C": -1.9, "200 °C": -0.2, "300 °C": 1.4, "400 °C": 2.8}, "paths": [{"whole_spin": "singlet", "tries": 232, "path": "The lowest found. A lower one may exist.", "stages": [{"saddle_between": "the reactants' complex and the products' complex, by descents in DFT", "imaginary_mode_cm-1": "884i", "enthalpy_over_the_free_reactants_at_298_K_kJ_mol": {"ωB97M-V": -39.2, "PW6B95-D3(BJ)": -32.7, "PBE0-D3(BJ)": -40.5, "r²SCAN-D4": -64.1, "CCSD(T)": -39.5, "range": "31.4 kJ/mol, 73% of their mean size", "signs": "agree"}, "of_which_zero_point_kJ_mol": -5.3, "entropy_at_298_K_J_mol_K": -173.3, "parting": ["Rh–Cl 2.40 Å, order 0.62", "H–O 1.24 Å, order 0.43"], "forming": ["Rh–O 1.93 Å, order 0.68; summed over that group's 2 donor atoms, 0.95", "H–Cl 1.56 Å, order 0.52"], "charge_on_the_first_reactants_atoms_e": -0.18, "structure_Å": "Rh 0.00 0.00 0.00; Cl 0.95 1.49 -1.62; Cl -0.66 -1.17 1.80; Cl -1.92 -0.17 -1.03; O 1.57 0.96 1.39; H 1.25 0.57 2.23; O 0.40 1.63 0.95; H 0.78 2.02 -0.16"}], "lowest_complexes_found": [{"what": "the reactants' complex", "enthalpy_over_the_free_reactants_at_298_K_kJ_mol": {"ωB97M-V": -100.4, "PW6B95-D3(BJ)": -91.5, "PBE0-D3(BJ)": -94.8, "r²SCAN-D4": -100.0, "range": "8.9 kJ/mol, 9% of their mean size", "signs": "agree"}, "entropy_at_298_K_J_mol_K": -162.2, "parting": ["Rh–Cl 2.20 Å, order 1.00", "H–O 0.98 Å, order 0.92"], "forming": ["Rh–O 2.15 Å, order 0.34; summed over that group's 2 donor atoms, 0.37", "H–Cl 2.22 Å, order 0.10"], "charge_on_the_first_reactants_atoms_e": -0.1}]}], "rates": {"°C": [100, 200, 300, 400], "log10_rate_constant_cm3_per_molecule_and_s": {"ωB97M-V": [-10.1, -10.9, -11.5, -11.9], "PW6B95-D3(BJ)": [-10.9, -11.7, -12.1, -12.4], "PBE0-D3(BJ)": [-10.3, -10.9, -11.4, -11.8], "r²SCAN-D4": [-9.4, -9.4, -9.6, -10.0], "CCSD(T)": [-10.0, -10.9, -11.5, -11.9], "range": [1.5, 2.3, 2.5, 2.4]}, "ωB97M-V_log10_chance_per_collision": [-0.7, -1.6, -2.2, -2.6], "ωB97M-V_limited_at_300_°C_by": "a saddle", "ωB97M-V_tunnelling_factor_at_the_highest_saddle": [1.0, 1.0, 1.0, 1.0]}, "doubts": ["Some of these results are doubtful; see the notes after them."], "notes_on_the_results": {"doubts": ["RhCl3 is lower as a triplet in PW6B95-D3(BJ) (3 kJ/mol) and PBE0-D3(BJ) (10 kJ/mol) and r²SCAN-D4 (23 kJ/mol), but every method's values are for the singlet.", "RhCl3 is lower as a quintet in r²SCAN-D4 (11 kJ/mol), but every method's values are for the singlet.", "Rh(OOH)Cl2 is lower as a triplet in r²SCAN-D4 (12 kJ/mol), but every method's values are for the singlet.", "Its highest saddle lies below the free reactants in electronic energy, where transition-state theory overstates the rate. No barrier was sought on the way into the complex before it."]}, "run_times": ["search over shapes, conformers and spins, with the learned potential OrbMol-v2, 4 runs (2 to 6 atoms): 10 to 57 s each on 4 vCPUs (AMD EPYC).", "ωB97X-D3(BJ) relaxations and vibrations, and single points in four functionals, in PySCF, 2 runs (4 to 6 atoms): 2,170 to 3,390 s each on 16 vCPUs (AMD EPYC).", "ωB97X-D3(BJ) relaxations and vibrations, and single points in four functionals, in PySCF, 2 runs (2 to 4 atoms): 8 to 23 s each on 4 vCPUs (AMD EPYC).", "search for a reaction's path, with the learned potential OrbMol-v2, 2 runs (8 atoms): 209 to 457 s each on 16 vCPUs (AMD EPYC).", "ωB97X-D3(BJ) saddle search and vibrations, and single points in four functionals, in PySCF (8 atoms): 968 s on 8 vCPUs (AMD EPYC).", "ωB97X-D3(BJ) relaxation of a complex, its vibrations, and single points in four functionals, in PySCF (8 atoms): 654 s on 8 vCPUs (AMD EPYC).", "CCSD(T) in a triple-zeta basis, and MP2 in that and a quadruple-zeta one, in PySCF (8 atoms): 1,096 s on 16 vCPUs (AMD EPYC).", "CCSD(T) in a triple-zeta basis, and MP2 in that and a quadruple-zeta one, in PySCF, 2 runs (4 to 6 atoms): 411 to 585 s each on 8 vCPUs (AMD EPYC).", "CCSD(T) in a triple-zeta basis, and MP2 in that and a quadruple-zeta one, in PySCF, 2 runs (2 to 4 atoms): 4 to 10 s each on 4 vCPUs (AMD EPYC)."]}